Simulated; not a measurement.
{"series": "Thermal ALD on θ-CuAl₂(001) with Al(N(CH3)2)3 and then H2", "what_changes": "the metal's precursor", "about": "These values are gathered from the members' own records, and the series may have further members that aren't given here. A pair of members is compared in the methods that have both. The methods disagree on it if two put it in opposite orders, each by more than any stated margin, and it's otherwise too close to tell if one is within that margin. Signs are counted likewise. A percentage is null where the mean size is within the margin. Agreement between methods doesn't show that they're right.", "quantities": [{"quantity": "the lowest temperature at which the precursor by itself goes on depositing its metal, or a carbide, nitride, oxide or phosphide of it, in K", "methods_and_checks": ["Our own mean-field simulations of thermal ALD on one face of the film, every 25 °C from 50 to 650 °C, with rate constants from plane-wave DFT: rev-vdW-DF2's structures and vibrations, and each functional's single points. Doses are 10 Pa of the precursor for 2 s and 100 Pa of each co-reactant for 10 s. optB88-vdW is close kin to rev-vdW-DF2, and RPBE has no dispersion, which can give a molecule a false barrier to landing. The model has only the film's own surface and buries free carbon only where a quantity says so, so it can miss the decomposition that ends a real window. It assumes that by-products never return, so that an uphill cycle can run, that a dose of Si or B limits itself, and that just one layer of a compound film can react in a cycle, and mixes freely. It also assumes that H and a co-reactant's own species don't crowd the precursor's, though in DFT's layers they do. Many windows rest on that, so a note gives rev-vdW-DF2's value with shared crowding where it differs. Each cycle has its own list of steps, whose choice can change a carbon-bearing precursor's growth hundreds of times, and decide whether there is any. A full layer can jam, since a step's products need their whole size in it, which can give a false lack of growth. Growth can be very sensitive to those sizes: making one residue 7% smaller cut one cycle's a hundredfold, and giving fragments that differ only in H their own sizes, in place of one, moved some onsets by over 200 K, in several functionals alike. Growth counts as the film's where it's near its composition, the precursor doesn't go on depositing with its residues, and no one foreign solid stays favoured, with over one atom a nm² of its foreign elements on the face, through all the doses (in unlimited growth, the precursor's) of the last cycle, or of most of the last ones where they swing. One usually is after some dose, so a real film may be impure. Growth doesn't count as self-limited where a longer dose of the precursor, or of a co-reactant with Al or Zn, was found to raise the deposit steeply, to several layers. All four functionals put every checked deposition from a halide, a carbonyl or RuO4 too far uphill, by about half of its enthalpy's mean size, so a lack of growth, or etching, may be false even where they agree. This model missed our pass mark against published processes (70% of each outcome right, and temperatures within 50 K, better than guessing their median and 75% in order). So did an earlier version, whose cases guided its changes. It ran at its own doses, on flat faces, and is fitted to no case, but wasn't built blind to any. Growth counted, self-limited or not, at any temperature that the paper tried, unless one foreign solid stayed favoured. The figures are rev-vdW-DF2's. Its new cases are too few for a pass. Of 6 processes that grew the metal, it grew it in 3, but all of those are just old cases with one more dose. In 6 that grew an oxide or a nitride, it grew no metal, but nothing else either. For 7 precursors, its temperatures of decomposition were a mean 219 K from the published ones (42% of the absolute temperature; +162 K with its sign), or 120 K (23%; +40 K) if their carbon can become graphite, against 85 K for guessing their median. Many of the published ones are only upper bounds, and one is disputed. On the old cases, which are no test of the changes, it grew the metal in 19 of the 24 that did (RPBE in 4, and rev-vdW-DF2 in 2 if every adsorbate crowds every other), and wrongly in 3 of the 11 that didn't. It was off by 78 K (16%; +58 K) in 18 lowest reported temperatures of growth, against 47 K for guessing, and by 267 K (50%; +255 K) in 8 of decomposition, or 126 K (24%; +37 K) with graphite, against 86 K. Temperatures outside 50 to 650 °C count as those ends, and without graphite 9 of the 15 precursors didn't decompose below 650 °C. Most of the processes that grew the metal burn the ligands of Ru, Rh or Ir, and none confirms the model's growth from a chloride, or of a silicide or an aluminide. The model also missed our pass mark on published processes for Co, Cu, Ni, Pt, W and four nitrides, with no silicide or aluminide among them. They were listed beforehand, but the model was then changed after runs on closely related cycles, and a few weren't calculated. In rev-vdW-DF2 it grew the metal in 13 of 15 that did (7 if every adsorbate crowds every other, and 4 in RPBE), though two of those were only a Cu precursor's own decomposition. The count stayed at 13 until more of nitrogen's steps were added, which made it 14, but that came after these results had been seen, so the gain is no test. It grew the metal in just 2 of 12 more that had been set aside as poorer tests. It grew a conducting nitride in 2 of 10 that did, and only from 450 °C. Of 28 that gave an oxide, another nitride or nothing, it wrongly grew the conductor in 11 (4 with that crowding), and nothing in 14. With O₂ or O₃ as the only co-reactant, all 12 processes of Co, Cu, Ni and W really gave oxides, but it gave the metal in 7. It was off by a mean 122 K (23% of the absolute temperature; +89 K with its sign) in 11 lowest reported temperatures of growth, most of all on the nitrides, against 79 K for guessing their median. In 11 temperatures of decomposition, many only bounds and none on Cu or Ni, it was off by 264 K (51%; +264 K), or 135 K (26%; +84 K) with graphite, against 66 K. Those figures count as 650 °C the 2 that didn't grow below that, and the 7 that didn't decompose (1 with graphite)."], "members": [{"member": "Cu(P(CH3)3)(acac)", "note": "No temperature can be given in rev-vdW-DF2, r²SCAN+rVV10, optB88-vdW and RPBE. As the precursor lands, a ligand already lets go of much of its hold on the metal, so its binding includes that, and its first barriers aren't those of the whole molecule. Whether a search finds such a form is partly chance, and can make similar precursors' binding differ by over 2 eV. The precursor's carbon has no sink in the model's main runs, so any that stays shuts the face, and limits the growth by assumption. A lack of deposition by the precursor alone, or a window's upper end, is therefore no sign that it's stable. In the other limit, if its carbon can also become graphite with no barrier, which may be too easy, the precursor alone still stops up to 650 °C in rev-vdW-DF2. Other residues, or fragments that don't reach bare C, can still shut the face, so that is no sign of stability either. Near or below the simulated amounts of O*, DFT's layers rebuild the face or react, so their saturation is unsure, and a real face may go on reacting."}, {"member": "Cu(P(CH3)3)Cp", "note": "No temperature can be given in rev-vdW-DF2, r²SCAN+rVV10, optB88-vdW and RPBE. In rev-vdW-DF2 it may lie at a temperature above 673 K whose equations couldn't be integrated. As the precursor lands, a ligand already lets go of much of its hold on the metal, so its binding includes that, and its first barriers aren't those of the whole molecule. Whether a search finds such a form is partly chance, and can make similar precursors' binding differ by over 2 eV. The precursor's carbon has no sink in the model's main runs, so any that stays shuts the face, and limits the growth by assumption. A lack of deposition by the precursor alone, or a window's upper end, is therefore no sign that it's stable. In the other limit, if its carbon can also become graphite with no barrier, which may be too easy, the precursor alone first goes on depositing at 325 °C in rev-vdW-DF2. Only bare C atoms and chains become graphite, so any other fragments can jam the face, and delay that by over 100 K. Near or below the simulated amounts of Cu*, DFT's layers rebuild the face or react, so their saturation is unsure, and a real face may go on reacting."}, {"member": "Cu(acac)2", "note": "No temperature can be given in rev-vdW-DF2, r²SCAN+rVV10, optB88-vdW and RPBE. As the precursor lands, a ligand already lets go of much of its hold on the metal, so its binding includes that, and its first barriers aren't those of the whole molecule. Whether a search finds such a form is partly chance, and can make similar precursors' binding differ by over 2 eV. The precursor's carbon has no sink in the model's main runs, so any that stays shuts the face, and limits the growth by assumption. A lack of deposition by the precursor alone, or a window's upper end, is therefore no sign that it's stable. In the other limit, if its carbon can also become graphite with no barrier, which may be too easy, the precursor alone still stops up to 650 °C in rev-vdW-DF2. Other residues, or fragments that don't reach bare C, can still shut the face, so that is no sign of stability either. Near or below the simulated amounts of O*, DFT's layers rebuild the face or react, so their saturation is unsure, and a real face may go on reacting."}, {"member": "Cu(dmap)2", "note": "No temperature can be given in rev-vdW-DF2, r²SCAN+rVV10, optB88-vdW and RPBE. As the precursor lands, a ligand already lets go of much of its hold on the metal, so its binding includes that, and its first barriers aren't those of the whole molecule. Whether a search finds such a form is partly chance, and can make similar precursors' binding differ by over 2 eV. The precursor's carbon has no sink in the model's main runs, so any that stays shuts the face, and limits the growth by assumption. A lack of deposition by the precursor alone, or a window's upper end, is therefore no sign that it's stable. In the other limit, if its carbon can also become graphite with no barrier, which may be too easy, the precursor alone still stops up to 650 °C in rev-vdW-DF2. Other residues, or fragments that don't reach bare C, can still shut the face, so that is no sign of stability either. Near or below the simulated amounts of Cu*, dmap* and O*, DFT's layers rebuild the face or react, so their saturation is unsure, and a real face may go on reacting."}, {"member": "Cu(hfac)(cod)", "note": "No temperature can be given in rev-vdW-DF2, r²SCAN+rVV10, optB88-vdW and RPBE. As the precursor lands, a ligand already lets go of much of its hold on the metal, so its binding includes that, and its first barriers aren't those of the whole molecule. Whether a search finds such a form is partly chance, and can make similar precursors' binding differ by over 2 eV. The precursor's carbon has no sink in the model's main runs, so any that stays shuts the face, and limits the growth by assumption. A lack of deposition by the precursor alone, or a window's upper end, is therefore no sign that it's stable. In the other limit, if its carbon can also become graphite with no barrier, which may be too easy, the precursor alone still stops up to 650 °C in rev-vdW-DF2. Other residues, or fragments that don't reach bare C, can still shut the face, so that is no sign of stability either. Near or below the simulated amounts of F*, DFT's layers rebuild the face or react, so their saturation is unsure, and a real face may go on reacting."}, {"member": "Cu(hfac)(vtms)", "note": "No temperature can be given in rev-vdW-DF2, r²SCAN+rVV10, optB88-vdW and RPBE. The precursor's carbon has no sink in the model's main runs, so any that stays shuts the face, and limits the growth by assumption. A lack of deposition by the precursor alone, or a window's upper end, is therefore no sign that it's stable. In the other limit, if its carbon can also become graphite with no barrier, which may be too easy, the precursor alone still stops up to 650 °C in rev-vdW-DF2. Other residues, or fragments that don't reach bare C, can still shut the face, so that is no sign of stability either. Near or below the simulated amounts of F*, DFT's layers rebuild the face or react, so their saturation is unsure, and a real face may go on reacting."}, {"member": "Cu(hfac)2", "note": "No temperature can be given in rev-vdW-DF2, r²SCAN+rVV10, optB88-vdW and RPBE. As the precursor lands, a ligand already lets go of much of its hold on the metal, so its binding includes that, and its first barriers aren't those of the whole molecule. Whether a search finds such a form is partly chance, and can make similar precursors' binding differ by over 2 eV. The precursor's carbon has no sink in the model's main runs, so any that stays shuts the face, and limits the growth by assumption. A lack of deposition by the precursor alone, or a window's upper end, is therefore no sign that it's stable. In the other limit, if its carbon can also become graphite with no barrier, which may be too easy, the precursor alone still stops up to 650 °C in rev-vdW-DF2. Other residues, or fragments that don't reach bare C, can still shut the face, so that is no sign of stability either. Near or below the simulated amounts of Cu*, F* and O*, DFT's layers rebuild the face or react, so their saturation is unsure, and a real face may go on reacting."}, {"member": "[Cu(Me-amd)]2", "note": "No temperature can be given in RPBE. With shared crowding, none. Any metal from the precursor by itself grows at this compound face's rates, though it would soon cover the face, so such growth may be false. At 225 to 275 °C in rev-vdW-DF2; 300 °C in r²SCAN+rVV10; 225 to 250 °C in optB88-vdW; 275 to 300 °C in RPBE the deposit rises in step with the precursor's dose, though the precursor alone deposits almost nothing. That run has only the shared steps, and may crowd the precursor's own O, N or Si differently, so either result may be false. As the precursor lands, a ligand already lets go of much of its hold on the metal, so its binding includes that, and its first barriers aren't those of the whole molecule. Whether a search finds such a form is partly chance, and can make similar precursors' binding differ by over 2 eV. The precursor's carbon has no sink in the model's main runs, so any that stays shuts the face, and limits the growth by assumption. A lack of deposition by the precursor alone, or a window's upper end, is therefore no sign that it's stable. In the other limit, if its carbon can also become graphite with no barrier, which may be too easy, the precursor alone first goes on depositing at 625 °C in rev-vdW-DF2. Only bare C atoms and chains become graphite, so any other fragments can jam the face, and delay that by over 100 K. Near or below the simulated amounts of Cu*, CH* and N*, DFT's layers rebuild the face or react, so their saturation is unsure, and a real face may go on reacting.", "rev-vdW-DF2": 848.0, "r²SCAN+rVV10": 923.0, "optB88-vdW": 873.0}, {"member": "[Cu(iPr-amd)]2", "note": "No temperature can be given in rev-vdW-DF2, r²SCAN+rVV10, optB88-vdW and RPBE. At 550 to 600 °C in rev-vdW-DF2; 625 to 650 °C in r²SCAN+rVV10; 575 to 625 °C in optB88-vdW; 550 to 600 °C in RPBE the deposit rises in step with the precursor's dose, though the precursor alone deposits almost nothing. That run has only the shared steps, and may crowd the precursor's own O, N or Si differently, so either result may be false. As the precursor lands, a ligand already lets go of much of its hold on the metal, so its binding includes that, and its first barriers aren't those of the whole molecule. Whether a search finds such a form is partly chance, and can make similar precursors' binding differ by over 2 eV. The precursor's carbon has no sink in the model's main runs, so any that stays shuts the face, and limits the growth by assumption. A lack of deposition by the precursor alone, or a window's upper end, is therefore no sign that it's stable. In the other limit, if its carbon can also become graphite with no barrier, which may be too easy, the precursor alone still stops up to 650 °C in rev-vdW-DF2. Other residues, or fragments that don't reach bare C, can still shut the face, so that is no sign of stability either. Near or below the simulated amounts of Cu*, CH* and N*, DFT's layers rebuild the face or react, so their saturation is unsure, and a real face may go on reacting."}, {"member": "[CuCl]3", "note": "None up to 923 K in RPBE. For this halide the functionals may err downhill. rev-vdW-DF2's enthalpy of 1/4 [CuCl]4(g) → Cu(s) + 1/2 Cl2(g) at 25 °C is 0.72 eV, 28% under ωB97M-V's 1.00 (which uses the metal's measured sublimation), and optB88-vdW's is near it. So their growth, above all by the precursor alone, may be false or begin too cold. Any metal from the precursor by itself grows at this compound face's rates, though it would soon cover the face, so such growth may be false. In rev-vdW-DF2 CuCl's dose is over 10,000 times its vapour pressure at 50 °C, so it would probably just condense there. The model doesn't let it, so any growth there may be false. Near or below the simulated amounts of Cu* and Cl*, DFT's layers rebuild the face or react, so their saturation is unsure, and a real face may go on reacting.", "rev-vdW-DF2": 748.0, "r²SCAN+rVV10": 798.0, "optB88-vdW": 798.0}, {"member": "[CuI]3", "note": "For this halide the functionals may err downhill. rev-vdW-DF2's enthalpy of 1/4 [CuI]4(g) → Cu(s) + 1/2 I2(g) at 25 °C is 0.16 eV, 62% under ωB97M-V's 0.42 (which uses the metal's measured sublimation), and optB88-vdW's is near it. So their growth, above all by the precursor alone, may be false or begin too cold. Any metal from the precursor by itself grows at this compound face's rates, though it would soon cover the face, so such growth may be false. In rev-vdW-DF2 CuI's dose is over 10,000 times its vapour pressure at 50 to 175 °C, so it would probably just condense there. The model doesn't let it, so any growth there may be false. Near or below the simulated amounts of Cu* and I*, DFT's layers rebuild the face or react, so their saturation is unsure, and a real face may go on reacting.", "rev-vdW-DF2": 398.0, "r²SCAN+rVV10": 498.0, "optB88-vdW": 398.0, "RPBE": 498.0}], "agreement": {"margin": 25.0, "all methods but RPBE": {"on_each_member's_sign": {"agree": 3, "disagree": 0}, "on_each_pair's_order": {"agree": 3, "disagree": 0}}, "all methods": {"on_each_member's_sign": {"agree": 3, "disagree": 0}, "on_each_pair's_order": {"agree": 3, "disagree": 0}}, "r²SCAN+rVV10 against rev-vdW-DF2": {"on_each_member's_sign": {"agree": 3, "disagree": 0}, "on_each_pair's_order": {"agree": 3, "disagree": 0}, "mean_difference": 75.0, "mean_absolute_difference_as_percent_of_the_mean_size": 11.3, "mean_absolute_difference_in_changes_between_members_as_percent_of_their_mean_size": 11.1}, "optB88-vdW against rev-vdW-DF2": {"on_each_member's_sign": {"agree": 3, "disagree": 0}, "on_each_pair's_order": {"agree": 3, "disagree": 0}, "mean_difference": 25.0, "mean_absolute_difference_as_percent_of_the_mean_size": 3.8, "mean_absolute_difference_in_changes_between_members_as_percent_of_their_mean_size": 11.1}}}, {"quantity": "the lowest temperature at which one dose of the precursor by itself leaves a C atom a nm² in broken ligands, in K", "methods_and_checks": ["Our own mean-field simulations of thermal ALD on one face of the film, every 25 °C from 50 to 650 °C, with rate constants from plane-wave DFT: rev-vdW-DF2's structures and vibrations, and each functional's single points. Doses are 10 Pa of the precursor for 2 s and 100 Pa of each co-reactant for 10 s. optB88-vdW is close kin to rev-vdW-DF2, and RPBE has no dispersion, which can give a molecule a false barrier to landing. The model has only the film's own surface and buries free carbon only where a quantity says so, so it can miss the decomposition that ends a real window. It assumes that by-products never return, so that an uphill cycle can run, that a dose of Si or B limits itself, and that just one layer of a compound film can react in a cycle, and mixes freely. It also assumes that H and a co-reactant's own species don't crowd the precursor's, though in DFT's layers they do. Many windows rest on that, so a note gives rev-vdW-DF2's value with shared crowding where it differs. Each cycle has its own list of steps, whose choice can change a carbon-bearing precursor's growth hundreds of times, and decide whether there is any. A full layer can jam, since a step's products need their whole size in it, which can give a false lack of growth. Growth can be very sensitive to those sizes: making one residue 7% smaller cut one cycle's a hundredfold, and giving fragments that differ only in H their own sizes, in place of one, moved some onsets by over 200 K, in several functionals alike. Growth counts as the film's where it's near its composition, the precursor doesn't go on depositing with its residues, and no one foreign solid stays favoured, with over one atom a nm² of its foreign elements on the face, through all the doses (in unlimited growth, the precursor's) of the last cycle, or of most of the last ones where they swing. One usually is after some dose, so a real film may be impure. Growth doesn't count as self-limited where a longer dose of the precursor, or of a co-reactant with Al or Zn, was found to raise the deposit steeply, to several layers. All four functionals put every checked deposition from a halide, a carbonyl or RuO4 too far uphill, by about half of its enthalpy's mean size, so a lack of growth, or etching, may be false even where they agree. This model missed our pass mark against published processes (70% of each outcome right, and temperatures within 50 K, better than guessing their median and 75% in order). So did an earlier version, whose cases guided its changes. It ran at its own doses, on flat faces, and is fitted to no case, but wasn't built blind to any. Growth counted, self-limited or not, at any temperature that the paper tried, unless one foreign solid stayed favoured. The figures are rev-vdW-DF2's. Its new cases are too few for a pass. Of 6 processes that grew the metal, it grew it in 3, but all of those are just old cases with one more dose. In 6 that grew an oxide or a nitride, it grew no metal, but nothing else either. For 7 precursors, its temperatures of decomposition were a mean 219 K from the published ones (42% of the absolute temperature; +162 K with its sign), or 120 K (23%; +40 K) if their carbon can become graphite, against 85 K for guessing their median. Many of the published ones are only upper bounds, and one is disputed. On the old cases, which are no test of the changes, it grew the metal in 19 of the 24 that did (RPBE in 4, and rev-vdW-DF2 in 2 if every adsorbate crowds every other), and wrongly in 3 of the 11 that didn't. It was off by 78 K (16%; +58 K) in 18 lowest reported temperatures of growth, against 47 K for guessing, and by 267 K (50%; +255 K) in 8 of decomposition, or 126 K (24%; +37 K) with graphite, against 86 K. Temperatures outside 50 to 650 °C count as those ends, and without graphite 9 of the 15 precursors didn't decompose below 650 °C. Most of the processes that grew the metal burn the ligands of Ru, Rh or Ir, and none confirms the model's growth from a chloride, or of a silicide or an aluminide. The model also missed our pass mark on published processes for Co, Cu, Ni, Pt, W and four nitrides, with no silicide or aluminide among them. They were listed beforehand, but the model was then changed after runs on closely related cycles, and a few weren't calculated. In rev-vdW-DF2 it grew the metal in 13 of 15 that did (7 if every adsorbate crowds every other, and 4 in RPBE), though two of those were only a Cu precursor's own decomposition. The count stayed at 13 until more of nitrogen's steps were added, which made it 14, but that came after these results had been seen, so the gain is no test. It grew the metal in just 2 of 12 more that had been set aside as poorer tests. It grew a conducting nitride in 2 of 10 that did, and only from 450 °C. Of 28 that gave an oxide, another nitride or nothing, it wrongly grew the conductor in 11 (4 with that crowding), and nothing in 14. With O₂ or O₃ as the only co-reactant, all 12 processes of Co, Cu, Ni and W really gave oxides, but it gave the metal in 7. It was off by a mean 122 K (23% of the absolute temperature; +89 K with its sign) in 11 lowest reported temperatures of growth, most of all on the nitrides, against 79 K for guessing their median. In 11 temperatures of decomposition, many only bounds and none on Cu or Ni, it was off by 264 K (51%; +264 K), or 135 K (26%; +84 K) with graphite, against 66 K. Those figures count as 650 °C the 2 that didn't grow below that, and the 7 that didn't decompose (1 with graphite)."], "members": [{"member": "Cu(P(CH3)3)(acac)", "note": "Perhaps lower in rev-vdW-DF2, r²SCAN+rVV10, optB88-vdW and RPBE. As the precursor lands, a ligand already lets go of much of its hold on the metal, so its binding includes that, and its first barriers aren't those of the whole molecule. Whether a search finds such a form is partly chance, and can make similar precursors' binding differ by over 2 eV. The precursor's carbon has no sink in the model's main runs, so any that stays shuts the face, and limits the growth by assumption. A lack of deposition by the precursor alone, or a window's upper end, is therefore no sign that it's stable. In the other limit, if its carbon can also become graphite with no barrier, which may be too easy, the precursor alone still stops up to 650 °C in rev-vdW-DF2. Other residues, or fragments that don't reach bare C, can still shut the face, so that is no sign of stability either. Near or below the simulated amounts of O*, DFT's layers rebuild the face or react, so their saturation is unsure, and a real face may go on reacting.", "rev-vdW-DF2": 323.0, "r²SCAN+rVV10": 323.0, "optB88-vdW": 323.0, "RPBE": 323.0}, {"member": "Cu(P(CH3)3)Cp", "note": "As the precursor lands, a ligand already lets go of much of its hold on the metal, so its binding includes that, and its first barriers aren't those of the whole molecule. Whether a search finds such a form is partly chance, and can make similar precursors' binding differ by over 2 eV. The precursor's carbon has no sink in the model's main runs, so any that stays shuts the face, and limits the growth by assumption. A lack of deposition by the precursor alone, or a window's upper end, is therefore no sign that it's stable. In the other limit, if its carbon can also become graphite with no barrier, which may be too easy, the precursor alone first goes on depositing at 325 °C in rev-vdW-DF2. Only bare C atoms and chains become graphite, so any other fragments can jam the face, and delay that by over 100 K. Near or below the simulated amounts of Cu*, DFT's layers rebuild the face or react, so their saturation is unsure, and a real face may go on reacting.", "rev-vdW-DF2": 448.0, "r²SCAN+rVV10": 398.0, "optB88-vdW": 448.0, "RPBE": 523.0}, {"member": "Cu(acac)2", "note": "Perhaps lower in rev-vdW-DF2, r²SCAN+rVV10, optB88-vdW and RPBE. As the precursor lands, a ligand already lets go of much of its hold on the metal, so its binding includes that, and its first barriers aren't those of the whole molecule. Whether a search finds such a form is partly chance, and can make similar precursors' binding differ by over 2 eV. The precursor's carbon has no sink in the model's main runs, so any that stays shuts the face, and limits the growth by assumption. A lack of deposition by the precursor alone, or a window's upper end, is therefore no sign that it's stable. In the other limit, if its carbon can also become graphite with no barrier, which may be too easy, the precursor alone still stops up to 650 °C in rev-vdW-DF2. Other residues, or fragments that don't reach bare C, can still shut the face, so that is no sign of stability either. Near or below the simulated amounts of O*, DFT's layers rebuild the face or react, so their saturation is unsure, and a real face may go on reacting.", "rev-vdW-DF2": 323.0, "r²SCAN+rVV10": 323.0, "optB88-vdW": 323.0, "RPBE": 323.0}, {"member": "Cu(dmap)2", "note": "Perhaps lower in RPBE. With shared crowding, 398 K. As the precursor lands, a ligand already lets go of much of its hold on the metal, so its binding includes that, and its first barriers aren't those of the whole molecule. Whether a search finds such a form is partly chance, and can make similar precursors' binding differ by over 2 eV. The precursor's carbon has no sink in the model's main runs, so any that stays shuts the face, and limits the growth by assumption. A lack of deposition by the precursor alone, or a window's upper end, is therefore no sign that it's stable. In the other limit, if its carbon can also become graphite with no barrier, which may be too easy, the precursor alone still stops up to 650 °C in rev-vdW-DF2. Other residues, or fragments that don't reach bare C, can still shut the face, so that is no sign of stability either. Near or below the simulated amounts of Cu*, dmap* and O*, DFT's layers rebuild the face or react, so their saturation is unsure, and a real face may go on reacting.", "rev-vdW-DF2": 423.0, "r²SCAN+rVV10": 423.0, "optB88-vdW": 448.0, "RPBE": 323.0}, {"member": "Cu(hfac)(cod)", "note": "Perhaps lower in rev-vdW-DF2, r²SCAN+rVV10, optB88-vdW and RPBE. As the precursor lands, a ligand already lets go of much of its hold on the metal, so its binding includes that, and its first barriers aren't those of the whole molecule. Whether a search finds such a form is partly chance, and can make similar precursors' binding differ by over 2 eV. The precursor's carbon has no sink in the model's main runs, so any that stays shuts the face, and limits the growth by assumption. A lack of deposition by the precursor alone, or a window's upper end, is therefore no sign that it's stable. In the other limit, if its carbon can also become graphite with no barrier, which may be too easy, the precursor alone still stops up to 650 °C in rev-vdW-DF2. Other residues, or fragments that don't reach bare C, can still shut the face, so that is no sign of stability either. Near or below the simulated amounts of F*, DFT's layers rebuild the face or react, so their saturation is unsure, and a real face may go on reacting.", "rev-vdW-DF2": 323.0, "r²SCAN+rVV10": 323.0, "optB88-vdW": 323.0, "RPBE": 323.0}, {"member": "Cu(hfac)(vtms)", "note": "Perhaps lower in rev-vdW-DF2, r²SCAN+rVV10, optB88-vdW and RPBE. The precursor's carbon has no sink in the model's main runs, so any that stays shuts the face, and limits the growth by assumption. A lack of deposition by the precursor alone, or a window's upper end, is therefore no sign that it's stable. In the other limit, if its carbon can also become graphite with no barrier, which may be too easy, the precursor alone still stops up to 650 °C in rev-vdW-DF2. Other residues, or fragments that don't reach bare C, can still shut the face, so that is no sign of stability either. Near or below the simulated amounts of F*, DFT's layers rebuild the face or react, so their saturation is unsure, and a real face may go on reacting.", "rev-vdW-DF2": 323.0, "r²SCAN+rVV10": 323.0, "optB88-vdW": 323.0, "RPBE": 323.0}, {"member": "Cu(hfac)2", "note": "Perhaps lower in rev-vdW-DF2, r²SCAN+rVV10, optB88-vdW and RPBE. As the precursor lands, a ligand already lets go of much of its hold on the metal, so its binding includes that, and its first barriers aren't those of the whole molecule. Whether a search finds such a form is partly chance, and can make similar precursors' binding differ by over 2 eV. The precursor's carbon has no sink in the model's main runs, so any that stays shuts the face, and limits the growth by assumption. A lack of deposition by the precursor alone, or a window's upper end, is therefore no sign that it's stable. In the other limit, if its carbon can also become graphite with no barrier, which may be too easy, the precursor alone still stops up to 650 °C in rev-vdW-DF2. Other residues, or fragments that don't reach bare C, can still shut the face, so that is no sign of stability either. Near or below the simulated amounts of Cu*, F* and O*, DFT's layers rebuild the face or react, so their saturation is unsure, and a real face may go on reacting.", "rev-vdW-DF2": 323.0, "r²SCAN+rVV10": 323.0, "optB88-vdW": 323.0, "RPBE": 323.0}, {"member": "[Cu(Me-amd)]2", "note": "Perhaps lower in rev-vdW-DF2, r²SCAN+rVV10, optB88-vdW and RPBE. Any metal from the precursor by itself grows at this compound face's rates, though it would soon cover the face, so such growth may be false. At 225 to 275 °C in rev-vdW-DF2; 300 °C in r²SCAN+rVV10; 225 to 250 °C in optB88-vdW; 275 to 300 °C in RPBE the deposit rises in step with the precursor's dose, though the precursor alone deposits almost nothing. That run has only the shared steps, and may crowd the precursor's own O, N or Si differently, so either result may be false. As the precursor lands, a ligand already lets go of much of its hold on the metal, so its binding includes that, and its first barriers aren't those of the whole molecule. Whether a search finds such a form is partly chance, and can make similar precursors' binding differ by over 2 eV. The precursor's carbon has no sink in the model's main runs, so any that stays shuts the face, and limits the growth by assumption. A lack of deposition by the precursor alone, or a window's upper end, is therefore no sign that it's stable. In the other limit, if its carbon can also become graphite with no barrier, which may be too easy, the precursor alone first goes on depositing at 625 °C in rev-vdW-DF2. Only bare C atoms and chains become graphite, so any other fragments can jam the face, and delay that by over 100 K. Near or below the simulated amounts of Cu*, CH* and N*, DFT's layers rebuild the face or react, so their saturation is unsure, and a real face may go on reacting.", "rev-vdW-DF2": 323.0, "r²SCAN+rVV10": 323.0, "optB88-vdW": 323.0, "RPBE": 323.0}, {"member": "[Cu(iPr-amd)]2", "note": "Perhaps lower in rev-vdW-DF2, r²SCAN+rVV10, optB88-vdW and RPBE. At 550 to 600 °C in rev-vdW-DF2; 625 to 650 °C in r²SCAN+rVV10; 575 to 625 °C in optB88-vdW; 550 to 600 °C in RPBE the deposit rises in step with the precursor's dose, though the precursor alone deposits almost nothing. That run has only the shared steps, and may crowd the precursor's own O, N or Si differently, so either result may be false. As the precursor lands, a ligand already lets go of much of its hold on the metal, so its binding includes that, and its first barriers aren't those of the whole molecule. Whether a search finds such a form is partly chance, and can make similar precursors' binding differ by over 2 eV. The precursor's carbon has no sink in the model's main runs, so any that stays shuts the face, and limits the growth by assumption. A lack of deposition by the precursor alone, or a window's upper end, is therefore no sign that it's stable. In the other limit, if its carbon can also become graphite with no barrier, which may be too easy, the precursor alone still stops up to 650 °C in rev-vdW-DF2. Other residues, or fragments that don't reach bare C, can still shut the face, so that is no sign of stability either. Near or below the simulated amounts of Cu*, CH* and N*, DFT's layers rebuild the face or react, so their saturation is unsure, and a real face may go on reacting.", "rev-vdW-DF2": 323.0, "r²SCAN+rVV10": 323.0, "optB88-vdW": 323.0, "RPBE": 323.0}], "agreement": {"margin": 25.0, "all methods but RPBE": {"on_each_member's_sign": {"agree": 9, "disagree": 0}, "on_each_pair's_order": {"agree": 14, "disagree": 0, "too_close_to_tell": 22}}, "all methods": {"on_each_member's_sign": {"agree": 9, "disagree": 0}, "on_each_pair's_order": {"agree": 7, "disagree": 0, "too_close_to_tell": 29}}, "r²SCAN+rVV10 against rev-vdW-DF2": {"on_each_member's_sign": {"agree": 9, "disagree": 0}, "on_each_pair's_order": {"agree": 14, "disagree": 0, "too_close_to_tell": 22}, "mean_difference": -5.56, "mean_absolute_difference_as_percent_of_the_mean_size": 1.6, "mean_absolute_difference_in_changes_between_members_as_percent_of_their_mean_size": 25.0}, "optB88-vdW against rev-vdW-DF2": {"on_each_member's_sign": {"agree": 9, "disagree": 0}, "on_each_pair's_order": {"agree": 14, "disagree": 0, "too_close_to_tell": 22}, "mean_difference": 2.78, "mean_absolute_difference_as_percent_of_the_mean_size": 0.8, "mean_absolute_difference_in_changes_between_members_as_percent_of_their_mean_size": 12.5}, "RPBE against rev-vdW-DF2": {"on_each_member's_sign": {"agree": 9, "disagree": 0}, "on_each_pair's_order": {"agree": 7, "disagree": 0, "too_close_to_tell": 29}, "mean_difference": -2.78, "mean_absolute_difference_as_percent_of_the_mean_size": 5.6, "mean_absolute_difference_in_changes_between_members_as_percent_of_their_mean_size": 87.5}}}, {"quantity": "the lowest temperature at which the precursor by itself goes on depositing if its carbon can also become graphite with no barrier, in K", "methods_and_checks": ["Our own mean-field simulations of thermal ALD on one face of the film, every 25 °C from 50 to 650 °C, with rate constants from plane-wave DFT: rev-vdW-DF2's structures and vibrations, and each functional's single points. Doses are 10 Pa of the precursor for 2 s and 100 Pa of each co-reactant for 10 s. optB88-vdW is close kin to rev-vdW-DF2, and RPBE has no dispersion, which can give a molecule a false barrier to landing. The model has only the film's own surface and buries free carbon only where a quantity says so, so it can miss the decomposition that ends a real window. It assumes that by-products never return, so that an uphill cycle can run, that a dose of Si or B limits itself, and that just one layer of a compound film can react in a cycle, and mixes freely. It also assumes that H and a co-reactant's own species don't crowd the precursor's, though in DFT's layers they do. Many windows rest on that, so a note gives rev-vdW-DF2's value with shared crowding where it differs. Each cycle has its own list of steps, whose choice can change a carbon-bearing precursor's growth hundreds of times, and decide whether there is any. A full layer can jam, since a step's products need their whole size in it, which can give a false lack of growth. Growth can be very sensitive to those sizes: making one residue 7% smaller cut one cycle's a hundredfold, and giving fragments that differ only in H their own sizes, in place of one, moved some onsets by over 200 K, in several functionals alike. Growth counts as the film's where it's near its composition, the precursor doesn't go on depositing with its residues, and no one foreign solid stays favoured, with over one atom a nm² of its foreign elements on the face, through all the doses (in unlimited growth, the precursor's) of the last cycle, or of most of the last ones where they swing. One usually is after some dose, so a real film may be impure. Growth doesn't count as self-limited where a longer dose of the precursor, or of a co-reactant with Al or Zn, was found to raise the deposit steeply, to several layers. All four functionals put every checked deposition from a halide, a carbonyl or RuO4 too far uphill, by about half of its enthalpy's mean size, so a lack of growth, or etching, may be false even where they agree. This model missed our pass mark against published processes (70% of each outcome right, and temperatures within 50 K, better than guessing their median and 75% in order). So did an earlier version, whose cases guided its changes. It ran at its own doses, on flat faces, and is fitted to no case, but wasn't built blind to any. Growth counted, self-limited or not, at any temperature that the paper tried, unless one foreign solid stayed favoured. The figures are rev-vdW-DF2's. Its new cases are too few for a pass. Of 6 processes that grew the metal, it grew it in 3, but all of those are just old cases with one more dose. In 6 that grew an oxide or a nitride, it grew no metal, but nothing else either. For 7 precursors, its temperatures of decomposition were a mean 219 K from the published ones (42% of the absolute temperature; +162 K with its sign), or 120 K (23%; +40 K) if their carbon can become graphite, against 85 K for guessing their median. Many of the published ones are only upper bounds, and one is disputed. On the old cases, which are no test of the changes, it grew the metal in 19 of the 24 that did (RPBE in 4, and rev-vdW-DF2 in 2 if every adsorbate crowds every other), and wrongly in 3 of the 11 that didn't. It was off by 78 K (16%; +58 K) in 18 lowest reported temperatures of growth, against 47 K for guessing, and by 267 K (50%; +255 K) in 8 of decomposition, or 126 K (24%; +37 K) with graphite, against 86 K. Temperatures outside 50 to 650 °C count as those ends, and without graphite 9 of the 15 precursors didn't decompose below 650 °C. Most of the processes that grew the metal burn the ligands of Ru, Rh or Ir, and none confirms the model's growth from a chloride, or of a silicide or an aluminide. The model also missed our pass mark on published processes for Co, Cu, Ni, Pt, W and four nitrides, with no silicide or aluminide among them. They were listed beforehand, but the model was then changed after runs on closely related cycles, and a few weren't calculated. In rev-vdW-DF2 it grew the metal in 13 of 15 that did (7 if every adsorbate crowds every other, and 4 in RPBE), though two of those were only a Cu precursor's own decomposition. The count stayed at 13 until more of nitrogen's steps were added, which made it 14, but that came after these results had been seen, so the gain is no test. It grew the metal in just 2 of 12 more that had been set aside as poorer tests. It grew a conducting nitride in 2 of 10 that did, and only from 450 °C. Of 28 that gave an oxide, another nitride or nothing, it wrongly grew the conductor in 11 (4 with that crowding), and nothing in 14. With O₂ or O₃ as the only co-reactant, all 12 processes of Co, Cu, Ni and W really gave oxides, but it gave the metal in 7. It was off by a mean 122 K (23% of the absolute temperature; +89 K with its sign) in 11 lowest reported temperatures of growth, most of all on the nitrides, against 79 K for guessing their median. In 11 temperatures of decomposition, many only bounds and none on Cu or Ni, it was off by 264 K (51%; +264 K), or 135 K (26%; +84 K) with graphite, against 66 K. Those figures count as 650 °C the 2 that didn't grow below that, and the 7 that didn't decompose (1 with graphite)."], "members": [{"member": "Cu(P(CH3)3)(acac)", "note": "No temperature can be given in rev-vdW-DF2, r²SCAN+rVV10, optB88-vdW and RPBE. As the precursor lands, a ligand already lets go of much of its hold on the metal, so its binding includes that, and its first barriers aren't those of the whole molecule. Whether a search finds such a form is partly chance, and can make similar precursors' binding differ by over 2 eV. The precursor's carbon has no sink in the model's main runs, so any that stays shuts the face, and limits the growth by assumption. A lack of deposition by the precursor alone, or a window's upper end, is therefore no sign that it's stable. In the other limit, if its carbon can also become graphite with no barrier, which may be too easy, the precursor alone still stops up to 650 °C in rev-vdW-DF2. Other residues, or fragments that don't reach bare C, can still shut the face, so that is no sign of stability either. Near or below the simulated amounts of O*, DFT's layers rebuild the face or react, so their saturation is unsure, and a real face may go on reacting."}, {"member": "Cu(P(CH3)3)Cp", "note": "With shared crowding, 573 K. As the precursor lands, a ligand already lets go of much of its hold on the metal, so its binding includes that, and its first barriers aren't those of the whole molecule. Whether a search finds such a form is partly chance, and can make similar precursors' binding differ by over 2 eV. The precursor's carbon has no sink in the model's main runs, so any that stays shuts the face, and limits the growth by assumption. A lack of deposition by the precursor alone, or a window's upper end, is therefore no sign that it's stable. In the other limit, if its carbon can also become graphite with no barrier, which may be too easy, the precursor alone first goes on depositing at 325 °C in rev-vdW-DF2. Only bare C atoms and chains become graphite, so any other fragments can jam the face, and delay that by over 100 K. Near or below the simulated amounts of Cu*, DFT's layers rebuild the face or react, so their saturation is unsure, and a real face may go on reacting.", "rev-vdW-DF2": 598.0, "r²SCAN+rVV10": 623.0, "optB88-vdW": 598.0, "RPBE": 673.0}, {"member": "Cu(acac)2", "note": "No temperature can be given in rev-vdW-DF2, r²SCAN+rVV10, optB88-vdW and RPBE. As the precursor lands, a ligand already lets go of much of its hold on the metal, so its binding includes that, and its first barriers aren't those of the whole molecule. Whether a search finds such a form is partly chance, and can make similar precursors' binding differ by over 2 eV. The precursor's carbon has no sink in the model's main runs, so any that stays shuts the face, and limits the growth by assumption. A lack of deposition by the precursor alone, or a window's upper end, is therefore no sign that it's stable. In the other limit, if its carbon can also become graphite with no barrier, which may be too easy, the precursor alone still stops up to 650 °C in rev-vdW-DF2. Other residues, or fragments that don't reach bare C, can still shut the face, so that is no sign of stability either. Near or below the simulated amounts of O*, DFT's layers rebuild the face or react, so their saturation is unsure, and a real face may go on reacting."}, {"member": "Cu(dmap)2", "note": "No temperature can be given in rev-vdW-DF2, r²SCAN+rVV10, optB88-vdW and RPBE. As the precursor lands, a ligand already lets go of much of its hold on the metal, so its binding includes that, and its first barriers aren't those of the whole molecule. Whether a search finds such a form is partly chance, and can make similar precursors' binding differ by over 2 eV. The precursor's carbon has no sink in the model's main runs, so any that stays shuts the face, and limits the growth by assumption. A lack of deposition by the precursor alone, or a window's upper end, is therefore no sign that it's stable. In the other limit, if its carbon can also become graphite with no barrier, which may be too easy, the precursor alone still stops up to 650 °C in rev-vdW-DF2. Other residues, or fragments that don't reach bare C, can still shut the face, so that is no sign of stability either. Near or below the simulated amounts of Cu*, dmap* and O*, DFT's layers rebuild the face or react, so their saturation is unsure, and a real face may go on reacting."}, {"member": "Cu(hfac)(cod)", "note": "No temperature can be given in rev-vdW-DF2, r²SCAN+rVV10, optB88-vdW and RPBE. As the precursor lands, a ligand already lets go of much of its hold on the metal, so its binding includes that, and its first barriers aren't those of the whole molecule. Whether a search finds such a form is partly chance, and can make similar precursors' binding differ by over 2 eV. The precursor's carbon has no sink in the model's main runs, so any that stays shuts the face, and limits the growth by assumption. A lack of deposition by the precursor alone, or a window's upper end, is therefore no sign that it's stable. In the other limit, if its carbon can also become graphite with no barrier, which may be too easy, the precursor alone still stops up to 650 °C in rev-vdW-DF2. Other residues, or fragments that don't reach bare C, can still shut the face, so that is no sign of stability either. Near or below the simulated amounts of F*, DFT's layers rebuild the face or react, so their saturation is unsure, and a real face may go on reacting."}, {"member": "Cu(hfac)(vtms)", "note": "No temperature can be given in rev-vdW-DF2, r²SCAN+rVV10, optB88-vdW and RPBE. The precursor's carbon has no sink in the model's main runs, so any that stays shuts the face, and limits the growth by assumption. A lack of deposition by the precursor alone, or a window's upper end, is therefore no sign that it's stable. In the other limit, if its carbon can also become graphite with no barrier, which may be too easy, the precursor alone still stops up to 650 °C in rev-vdW-DF2. Other residues, or fragments that don't reach bare C, can still shut the face, so that is no sign of stability either. Near or below the simulated amounts of F*, DFT's layers rebuild the face or react, so their saturation is unsure, and a real face may go on reacting."}, {"member": "Cu(hfac)2", "note": "No temperature can be given in rev-vdW-DF2, r²SCAN+rVV10, optB88-vdW and RPBE. As the precursor lands, a ligand already lets go of much of its hold on the metal, so its binding includes that, and its first barriers aren't those of the whole molecule. Whether a search finds such a form is partly chance, and can make similar precursors' binding differ by over 2 eV. The precursor's carbon has no sink in the model's main runs, so any that stays shuts the face, and limits the growth by assumption. A lack of deposition by the precursor alone, or a window's upper end, is therefore no sign that it's stable. In the other limit, if its carbon can also become graphite with no barrier, which may be too easy, the precursor alone still stops up to 650 °C in rev-vdW-DF2. Other residues, or fragments that don't reach bare C, can still shut the face, so that is no sign of stability either. Near or below the simulated amounts of Cu*, F* and O*, DFT's layers rebuild the face or react, so their saturation is unsure, and a real face may go on reacting."}, {"member": "[Cu(Me-amd)]2", "note": "No temperature can be given in r²SCAN+rVV10, optB88-vdW and RPBE. With shared crowding, none. Any metal from the precursor by itself grows at this compound face's rates, though it would soon cover the face, so such growth may be false. At 225 to 275 °C in rev-vdW-DF2; 300 °C in r²SCAN+rVV10; 225 to 250 °C in optB88-vdW; 275 to 300 °C in RPBE the deposit rises in step with the precursor's dose, though the precursor alone deposits almost nothing. That run has only the shared steps, and may crowd the precursor's own O, N or Si differently, so either result may be false. As the precursor lands, a ligand already lets go of much of its hold on the metal, so its binding includes that, and its first barriers aren't those of the whole molecule. Whether a search finds such a form is partly chance, and can make similar precursors' binding differ by over 2 eV. The precursor's carbon has no sink in the model's main runs, so any that stays shuts the face, and limits the growth by assumption. A lack of deposition by the precursor alone, or a window's upper end, is therefore no sign that it's stable. In the other limit, if its carbon can also become graphite with no barrier, which may be too easy, the precursor alone first goes on depositing at 625 °C in rev-vdW-DF2. Only bare C atoms and chains become graphite, so any other fragments can jam the face, and delay that by over 100 K. Near or below the simulated amounts of Cu*, CH* and N*, DFT's layers rebuild the face or react, so their saturation is unsure, and a real face may go on reacting.", "rev-vdW-DF2": 898.0}, {"member": "[Cu(iPr-amd)]2", "note": "No temperature can be given in rev-vdW-DF2, r²SCAN+rVV10, optB88-vdW and RPBE. At 550 to 600 °C in rev-vdW-DF2; 625 to 650 °C in r²SCAN+rVV10; 575 to 625 °C in optB88-vdW; 550 to 600 °C in RPBE the deposit rises in step with the precursor's dose, though the precursor alone deposits almost nothing. That run has only the shared steps, and may crowd the precursor's own O, N or Si differently, so either result may be false. As the precursor lands, a ligand already lets go of much of its hold on the metal, so its binding includes that, and its first barriers aren't those of the whole molecule. Whether a search finds such a form is partly chance, and can make similar precursors' binding differ by over 2 eV. The precursor's carbon has no sink in the model's main runs, so any that stays shuts the face, and limits the growth by assumption. A lack of deposition by the precursor alone, or a window's upper end, is therefore no sign that it's stable. In the other limit, if its carbon can also become graphite with no barrier, which may be too easy, the precursor alone still stops up to 650 °C in rev-vdW-DF2. Other residues, or fragments that don't reach bare C, can still shut the face, so that is no sign of stability either. Near or below the simulated amounts of Cu*, CH* and N*, DFT's layers rebuild the face or react, so their saturation is unsure, and a real face may go on reacting."}]}, {"quantity": "the width of the film's window of self-limited growth up to 400 °C, in K (25 for each temperature in it)", "methods_and_checks": ["Our own mean-field simulations of thermal ALD on one face of the film, every 25 °C from 50 to 650 °C, with rate constants from plane-wave DFT: rev-vdW-DF2's structures and vibrations, and each functional's single points. Doses are 10 Pa of the precursor for 2 s and 100 Pa of each co-reactant for 10 s. optB88-vdW is close kin to rev-vdW-DF2, and RPBE has no dispersion, which can give a molecule a false barrier to landing. The model has only the film's own surface and buries free carbon only where a quantity says so, so it can miss the decomposition that ends a real window. It assumes that by-products never return, so that an uphill cycle can run, that a dose of Si or B limits itself, and that just one layer of a compound film can react in a cycle, and mixes freely. It also assumes that H and a co-reactant's own species don't crowd the precursor's, though in DFT's layers they do. Many windows rest on that, so a note gives rev-vdW-DF2's value with shared crowding where it differs. Each cycle has its own list of steps, whose choice can change a carbon-bearing precursor's growth hundreds of times, and decide whether there is any. A full layer can jam, since a step's products need their whole size in it, which can give a false lack of growth. Growth can be very sensitive to those sizes: making one residue 7% smaller cut one cycle's a hundredfold, and giving fragments that differ only in H their own sizes, in place of one, moved some onsets by over 200 K, in several functionals alike. Growth counts as the film's where it's near its composition, the precursor doesn't go on depositing with its residues, and no one foreign solid stays favoured, with over one atom a nm² of its foreign elements on the face, through all the doses (in unlimited growth, the precursor's) of the last cycle, or of most of the last ones where they swing. One usually is after some dose, so a real film may be impure. Growth doesn't count as self-limited where a longer dose of the precursor, or of a co-reactant with Al or Zn, was found to raise the deposit steeply, to several layers. All four functionals put every checked deposition from a halide, a carbonyl or RuO4 too far uphill, by about half of its enthalpy's mean size, so a lack of growth, or etching, may be false even where they agree. This model missed our pass mark against published processes (70% of each outcome right, and temperatures within 50 K, better than guessing their median and 75% in order). So did an earlier version, whose cases guided its changes. It ran at its own doses, on flat faces, and is fitted to no case, but wasn't built blind to any. Growth counted, self-limited or not, at any temperature that the paper tried, unless one foreign solid stayed favoured. The figures are rev-vdW-DF2's. Its new cases are too few for a pass. Of 6 processes that grew the metal, it grew it in 3, but all of those are just old cases with one more dose. In 6 that grew an oxide or a nitride, it grew no metal, but nothing else either. For 7 precursors, its temperatures of decomposition were a mean 219 K from the published ones (42% of the absolute temperature; +162 K with its sign), or 120 K (23%; +40 K) if their carbon can become graphite, against 85 K for guessing their median. Many of the published ones are only upper bounds, and one is disputed. On the old cases, which are no test of the changes, it grew the metal in 19 of the 24 that did (RPBE in 4, and rev-vdW-DF2 in 2 if every adsorbate crowds every other), and wrongly in 3 of the 11 that didn't. It was off by 78 K (16%; +58 K) in 18 lowest reported temperatures of growth, against 47 K for guessing, and by 267 K (50%; +255 K) in 8 of decomposition, or 126 K (24%; +37 K) with graphite, against 86 K. Temperatures outside 50 to 650 °C count as those ends, and without graphite 9 of the 15 precursors didn't decompose below 650 °C. Most of the processes that grew the metal burn the ligands of Ru, Rh or Ir, and none confirms the model's growth from a chloride, or of a silicide or an aluminide. The model also missed our pass mark on published processes for Co, Cu, Ni, Pt, W and four nitrides, with no silicide or aluminide among them. They were listed beforehand, but the model was then changed after runs on closely related cycles, and a few weren't calculated. In rev-vdW-DF2 it grew the metal in 13 of 15 that did (7 if every adsorbate crowds every other, and 4 in RPBE), though two of those were only a Cu precursor's own decomposition. The count stayed at 13 until more of nitrogen's steps were added, which made it 14, but that came after these results had been seen, so the gain is no test. It grew the metal in just 2 of 12 more that had been set aside as poorer tests. It grew a conducting nitride in 2 of 10 that did, and only from 450 °C. Of 28 that gave an oxide, another nitride or nothing, it wrongly grew the conductor in 11 (4 with that crowding), and nothing in 14. With O₂ or O₃ as the only co-reactant, all 12 processes of Co, Cu, Ni and W really gave oxides, but it gave the metal in 7. It was off by a mean 122 K (23% of the absolute temperature; +89 K with its sign) in 11 lowest reported temperatures of growth, most of all on the nitrides, against 79 K for guessing their median. In 11 temperatures of decomposition, many only bounds and none on Cu or Ni, it was off by 264 K (51%; +264 K), or 135 K (26%; +84 K) with graphite, against 66 K. Those figures count as 650 °C the 2 that didn't grow below that, and the 7 that didn't decompose (1 with graphite)."], "members": [{"member": "Cu(P(CH3)3)(acac)", "note": "As the precursor lands, a ligand already lets go of much of its hold on the metal, so its binding includes that, and its first barriers aren't those of the whole molecule. Whether a search finds such a form is partly chance, and can make similar precursors' binding differ by over 2 eV. The precursor's carbon has no sink in the model's main runs, so any that stays shuts the face, and limits the growth by assumption. A lack of deposition by the precursor alone, or a window's upper end, is therefore no sign that it's stable. In the other limit, if its carbon can also become graphite with no barrier, which may be too easy, the precursor alone still stops up to 650 °C in rev-vdW-DF2. Other residues, or fragments that don't reach bare C, can still shut the face, so that is no sign of stability either. Near or below the simulated amounts of O*, DFT's layers rebuild the face or react, so their saturation is unsure, and a real face may go on reacting.", "rev-vdW-DF2": 0.0, "r²SCAN+rVV10": 0.0, "optB88-vdW": 0.0, "RPBE": 0.0}, {"member": "Cu(P(CH3)3)Cp", "note": "As the precursor lands, a ligand already lets go of much of its hold on the metal, so its binding includes that, and its first barriers aren't those of the whole molecule. Whether a search finds such a form is partly chance, and can make similar precursors' binding differ by over 2 eV. The precursor's carbon has no sink in the model's main runs, so any that stays shuts the face, and limits the growth by assumption. A lack of deposition by the precursor alone, or a window's upper end, is therefore no sign that it's stable. In the other limit, if its carbon can also become graphite with no barrier, which may be too easy, the precursor alone first goes on depositing at 325 °C in rev-vdW-DF2. Only bare C atoms and chains become graphite, so any other fragments can jam the face, and delay that by over 100 K. At 200 °C in rev-vdW-DF2; 325 °C in r²SCAN+rVV10; 250 to 275 °C in optB88-vdW; 250 to 275 and 325 to 350 °C in RPBE the cycles don't settle, but swing, and their mean is given. Such swings need the model's uniform layer, and may not be real. In rev-vdW-DF2 at 150 °C a dose converts or removes nearly all of the main solid in the one layer within reach, so with a deeper reach it might go on. Near or below the simulated amounts of Cu* and N*, DFT's layers rebuild the face or react, so their saturation is unsure, and a real face may go on reacting.", "rev-vdW-DF2": 0.0, "r²SCAN+rVV10": 0.0, "optB88-vdW": 0.0, "RPBE": 0.0}, {"member": "Cu(acac)2", "note": "As the precursor lands, a ligand already lets go of much of its hold on the metal, so its binding includes that, and its first barriers aren't those of the whole molecule. Whether a search finds such a form is partly chance, and can make similar precursors' binding differ by over 2 eV. The precursor's carbon has no sink in the model's main runs, so any that stays shuts the face, and limits the growth by assumption. A lack of deposition by the precursor alone, or a window's upper end, is therefore no sign that it's stable. In the other limit, if its carbon can also become graphite with no barrier, which may be too easy, the precursor alone still stops up to 650 °C in rev-vdW-DF2. Other residues, or fragments that don't reach bare C, can still shut the face, so that is no sign of stability either. Near or below the simulated amounts of O*, DFT's layers rebuild the face or react, so their saturation is unsure, and a real face may go on reacting.", "rev-vdW-DF2": 0.0, "r²SCAN+rVV10": 0.0, "optB88-vdW": 0.0, "RPBE": 0.0}, {"member": "Cu(dmap)2", "note": "As the precursor lands, a ligand already lets go of much of its hold on the metal, so its binding includes that, and its first barriers aren't those of the whole molecule. Whether a search finds such a form is partly chance, and can make similar precursors' binding differ by over 2 eV. The precursor's carbon has no sink in the model's main runs, so any that stays shuts the face, and limits the growth by assumption. A lack of deposition by the precursor alone, or a window's upper end, is therefore no sign that it's stable. In the other limit, if its carbon can also become graphite with no barrier, which may be too easy, the precursor alone still stops up to 650 °C in rev-vdW-DF2. Other residues, or fragments that don't reach bare C, can still shut the face, so that is no sign of stability either. At 200 °C in RPBE the cycles don't settle, but swing, and their mean is given. Such swings need the model's uniform layer, and may not be real. Near or below the simulated amounts of Cu*, dmap* and O*, DFT's layers rebuild the face or react, so their saturation is unsure, and a real face may go on reacting.", "rev-vdW-DF2": 0.0, "r²SCAN+rVV10": 0.0, "optB88-vdW": 0.0, "RPBE": 0.0}, {"member": "Cu(hfac)(cod)", "note": "As the precursor lands, a ligand already lets go of much of its hold on the metal, so its binding includes that, and its first barriers aren't those of the whole molecule. Whether a search finds such a form is partly chance, and can make similar precursors' binding differ by over 2 eV. The precursor's carbon has no sink in the model's main runs, so any that stays shuts the face, and limits the growth by assumption. A lack of deposition by the precursor alone, or a window's upper end, is therefore no sign that it's stable. In the other limit, if its carbon can also become graphite with no barrier, which may be too easy, the precursor alone still stops up to 650 °C in rev-vdW-DF2. Other residues, or fragments that don't reach bare C, can still shut the face, so that is no sign of stability either. Near or below the simulated amounts of F*, DFT's layers rebuild the face or react, so their saturation is unsure, and a real face may go on reacting.", "rev-vdW-DF2": 0.0, "r²SCAN+rVV10": 0.0, "optB88-vdW": 0.0, "RPBE": 0.0}, {"member": "Cu(hfac)(vtms)", "note": "The precursor's carbon has no sink in the model's main runs, so any that stays shuts the face, and limits the growth by assumption. A lack of deposition by the precursor alone, or a window's upper end, is therefore no sign that it's stable. In the other limit, if its carbon can also become graphite with no barrier, which may be too easy, the precursor alone still stops up to 650 °C in rev-vdW-DF2. Other residues, or fragments that don't reach bare C, can still shut the face, so that is no sign of stability either. Near or below the simulated amounts of F*, DFT's layers rebuild the face or react, so their saturation is unsure, and a real face may go on reacting.", "rev-vdW-DF2": 0.0, "r²SCAN+rVV10": 0.0, "optB88-vdW": 0.0, "RPBE": 0.0}, {"member": "Cu(hfac)2", "note": "As the precursor lands, a ligand already lets go of much of its hold on the metal, so its binding includes that, and its first barriers aren't those of the whole molecule. Whether a search finds such a form is partly chance, and can make similar precursors' binding differ by over 2 eV. The precursor's carbon has no sink in the model's main runs, so any that stays shuts the face, and limits the growth by assumption. A lack of deposition by the precursor alone, or a window's upper end, is therefore no sign that it's stable. In the other limit, if its carbon can also become graphite with no barrier, which may be too easy, the precursor alone still stops up to 650 °C in rev-vdW-DF2. Other residues, or fragments that don't reach bare C, can still shut the face, so that is no sign of stability either. Near or below the simulated amounts of Cu*, F* and O*, DFT's layers rebuild the face or react, so their saturation is unsure, and a real face may go on reacting.", "rev-vdW-DF2": 0.0, "r²SCAN+rVV10": 0.0, "optB88-vdW": 0.0, "RPBE": 0.0}, {"member": "[Cu(Me-amd)]2", "note": "Any metal from the precursor by itself grows at this compound face's rates, though it would soon cover the face, so such growth may be false. At 225 to 275 °C in rev-vdW-DF2; 300 °C in r²SCAN+rVV10; 225 to 250 °C in optB88-vdW; 275 to 300 °C in RPBE the deposit rises in step with the precursor's dose, though the precursor alone deposits almost nothing. That run has only the shared steps, and may crowd the precursor's own O, N or Si differently, so either result may be false. As the precursor lands, a ligand already lets go of much of its hold on the metal, so its binding includes that, and its first barriers aren't those of the whole molecule. Whether a search finds such a form is partly chance, and can make similar precursors' binding differ by over 2 eV. The precursor's carbon has no sink in the model's main runs, so any that stays shuts the face, and limits the growth by assumption. A lack of deposition by the precursor alone, or a window's upper end, is therefore no sign that it's stable. In the other limit, if its carbon can also become graphite with no barrier, which may be too easy, the precursor alone first goes on depositing at 625 °C in rev-vdW-DF2. Only bare C atoms and chains become graphite, so any other fragments can jam the face, and delay that by over 100 K. At 275 °C in r²SCAN+rVV10, where no growth is given, Cu starts to deposit within 200 more cycles, though perhaps not as the pure film. A functional was run so long at one temperature at most, so growth may start late at others too. At 150 to 200 °C in RPBE the cycles don't settle, but swing, and their mean is given. Such swings need the model's uniform layer, and may not be real. Near or below the simulated amounts of Cu*, CH* and N*, DFT's layers rebuild the face or react, so their saturation is unsure, and a real face may go on reacting.", "rev-vdW-DF2": 0.0, "r²SCAN+rVV10": 0.0, "optB88-vdW": 0.0, "RPBE": 0.0}, {"member": "[Cu(iPr-amd)]2", "note": "At 550 to 600 °C in rev-vdW-DF2; 625 to 650 °C in r²SCAN+rVV10; 575 to 625 °C in optB88-vdW; 550 to 600 °C in RPBE the deposit rises in step with the precursor's dose, though the precursor alone deposits almost nothing. That run has only the shared steps, and may crowd the precursor's own O, N or Si differently, so either result may be false. As the precursor lands, a ligand already lets go of much of its hold on the metal, so its binding includes that, and its first barriers aren't those of the whole molecule. Whether a search finds such a form is partly chance, and can make similar precursors' binding differ by over 2 eV. The precursor's carbon has no sink in the model's main runs, so any that stays shuts the face, and limits the growth by assumption. A lack of deposition by the precursor alone, or a window's upper end, is therefore no sign that it's stable. In the other limit, if its carbon can also become graphite with no barrier, which may be too easy, the precursor alone still stops up to 650 °C in rev-vdW-DF2. Other residues, or fragments that don't reach bare C, can still shut the face, so that is no sign of stability either. At 200 °C in rev-vdW-DF2; 200 °C in optB88-vdW the cycles don't settle, but swing, and their mean is given. Such swings need the model's uniform layer, and may not be real. Near or below the simulated amounts of Cu*, CH* and N*, DFT's layers rebuild the face or react, so their saturation is unsure, and a real face may go on reacting.", "rev-vdW-DF2": 0.0, "r²SCAN+rVV10": 0.0, "optB88-vdW": 0.0, "RPBE": 0.0}, {"member": "[CuCl]3", "note": "For this halide the functionals may err downhill. rev-vdW-DF2's enthalpy of 1/4 [CuCl]4(g) → Cu(s) + 1/2 Cl2(g) at 25 °C is 0.72 eV, 28% under ωB97M-V's 1.00 (which uses the metal's measured sublimation), and optB88-vdW's is near it. So their growth, above all by the precursor alone, may be false or begin too cold. Any metal from the precursor by itself grows at this compound face's rates, though it would soon cover the face, so such growth may be false. In rev-vdW-DF2 CuCl's dose is over 10,000 times its vapour pressure at 50 °C, so it would probably just condense there. The model doesn't let it, so any growth there may be false. Growth counts as self-limited at 300 to 575 °C in RPBE, though it's unlimited at a lower temperature. Only thresholds tell the two apart, so it may still rise in step with the dose. At 200 to 225 °C in RPBE the cycles don't settle, but swing, and their mean is given. Such swings need the model's uniform layer, and may not be real. In rev-vdW-DF2 at 150 to 225 °C a dose converts or removes nearly all of the main solid in the one layer within reach, so with a deeper reach it might go on. Near or below the simulated amounts of Cu*, Cl* and N*, DFT's layers rebuild the face or react, so their saturation is unsure, and a real face may go on reacting.", "rev-vdW-DF2": 0.0, "r²SCAN+rVV10": 0.0, "optB88-vdW": 0.0, "RPBE": 0.0}, {"member": "[CuI]3", "note": "For this halide the functionals may err downhill. rev-vdW-DF2's enthalpy of 1/4 [CuI]4(g) → Cu(s) + 1/2 I2(g) at 25 °C is 0.16 eV, 62% under ωB97M-V's 0.42 (which uses the metal's measured sublimation), and optB88-vdW's is near it. So their growth, above all by the precursor alone, may be false or begin too cold. Any metal from the precursor by itself grows at this compound face's rates, though it would soon cover the face, so such growth may be false. In rev-vdW-DF2 CuI's dose is over 10,000 times its vapour pressure at 50 to 175 °C, so it would probably just condense there. The model doesn't let it, so any growth there may be false. Growth counts as self-limited at 300 to 325 °C in RPBE, though it's unlimited at a lower temperature. Only thresholds tell the two apart, so it may still rise in step with the dose. At 275 to 300 °C in RPBE the cycles don't settle, but swing, and their mean is given. Such swings need the model's uniform layer, and may not be real. In rev-vdW-DF2 at 150 to 175 °C a dose converts or removes nearly all of the main solid in the one layer within reach, so with a deeper reach it might go on. Near or below the simulated amounts of Cu*, I* and N*, DFT's layers rebuild the face or react, so their saturation is unsure, and a real face may go on reacting.", "rev-vdW-DF2": 0.0, "r²SCAN+rVV10": 0.0, "optB88-vdW": 0.0, "RPBE": 0.0}], "agreement": {"margin": 25.0, "all methods but RPBE": {"on_each_member's_sign": {"agree": 0, "disagree": 0, "too_close_to_tell": 11}, "on_each_pair's_order": {"agree": 0, "disagree": 0, "too_close_to_tell": 55}}, "all methods": {"on_each_member's_sign": {"agree": 0, "disagree": 0, "too_close_to_tell": 11}, "on_each_pair's_order": {"agree": 0, "disagree": 0, "too_close_to_tell": 55}}, "r²SCAN+rVV10 against rev-vdW-DF2": {"on_each_member's_sign": {"agree": 0, "disagree": 0, "too_close_to_tell": 11}, "on_each_pair's_order": {"agree": 0, "disagree": 0, "too_close_to_tell": 55}, "mean_difference": 0.0, "mean_absolute_difference_as_percent_of_the_mean_size": null, "mean_absolute_difference_in_changes_between_members_as_percent_of_their_mean_size": null}, "optB88-vdW against rev-vdW-DF2": {"on_each_member's_sign": {"agree": 0, "disagree": 0, "too_close_to_tell": 11}, "on_each_pair's_order": {"agree": 0, "disagree": 0, "too_close_to_tell": 55}, "mean_difference": 0.0, "mean_absolute_difference_as_percent_of_the_mean_size": null, "mean_absolute_difference_in_changes_between_members_as_percent_of_their_mean_size": null}, "RPBE against rev-vdW-DF2": {"on_each_member's_sign": {"agree": 0, "disagree": 0, "too_close_to_tell": 11}, "on_each_pair's_order": {"agree": 0, "disagree": 0, "too_close_to_tell": 55}, "mean_difference": 0.0, "mean_absolute_difference_as_percent_of_the_mean_size": null, "mean_absolute_difference_in_changes_between_members_as_percent_of_their_mean_size": null}}}]}